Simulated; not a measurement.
{"formula": "HfV3B4", "space_group": "Pmm2", "property": "orbital make-up of the electronic states", "method": {"name": "r²SCAN, with Löwdin's projections of the states", "program": "our DFT code", "known_error": "In our tests on 61 crystals, our DFT code and VASP agreed within 0.05 eV on a centre and 1 point on a share nine times in ten, but another choice of orbitals often changes a share by 10 to 60% of itself, and typically moves a centre by 0.1 eV, or by 0.3 for an early metal's d and 0.7 for a metal's p."}, "notes": ["Our DFT code projects the states on free atoms' orbitals, made orthogonal by Löwdin's method, and our own script averages over energy, so counts and shares are approximate.", "A shell's centre is the mean energy of the middle 80% of its filled states, over all its element's atoms, and its marks are the means around their 10% and 90% points. Its count includes its share of the bonds, so a formally empty shell has one too.", "Energies are from the Fermi level, and states are counted down to −17 eV. A shell may have gaps between its marks, so its centre is a mean and needn't be a level. Weight in a distant band can pull a mark far out, and the centre too.", "Densities of states are of both spins, and are converged to about 5%, except beside narrow peaks and in dips. Those at the Fermi level are averaged over about 0.1 eV, so beside a steep edge they take in its tail.", "The rest of the states lies in shells that aren't named, such as most elements' outer s, or in no orbital, as between the atoms. Most metals' empty p shells aren't projected on, so their neighbours' counts and shares take in part of that weight.", "These states are calculated without spin–orbit coupling, which would split Hf 5d."], "values": {"filled_shells": {"Hf 5d": {"electrons_per_atom": 3.1, "centre_eV": -2.75, "lower_mark_eV": -7.6, "upper_mark_eV": -0.6}, "V 3d": {"electrons_per_atom": 3.9, "centre_eV": -2.07, "lower_mark_eV": -5.4, "upper_mark_eV": -0.4}, "B 2p": {"electrons_per_atom": 2.6, "centre_eV": -4.13, "lower_mark_eV": -8.5, "upper_mark_eV": -1.8}}, "states_at_the_fermi_level_per_eV_per_atom": 0.29, "mean_states_per_eV_per_atom_in_ranges_from_the_fermi_level": {"−1.5 to 0 eV": 0.51, "−0.3 to 0 eV": 0.38, "0 to 0.3 eV": 0.23, "0 to 1.5 eV": 0.38}, "shares_at_the_fermi_level_percent": {"V 3d": 77, "Hf 5d": 13, "B 2p": 7, "the rest": 3}, "states_at_the_fermi_level_per_eV_per_atom_of_its_element": {"Hf 5d": 0.31, "V 3d": 0.6, "B 2p": 0.042}}, "structure": {"cell": {"a": 3.023, "b": 3.127, "c": 8.438}, "sites": [["Hf", "1a", 0, 0, 0], ["V", "1b", 0, 0.5, 0.5042], ["V", "1c", 0.5, 0, 0.3078], ["V", "1d", 0.5, 0.5, 0.7774], ["B", "1a", 0, 0, 0.7013], ["B", "1b", 0, 0.5, 0.2286], ["B", "1c", 0.5, 0, 0.5832], ["B", "1d", 0.5, 0.5, 0.1197]], "relaxed_in": "r²SCAN", "starting_structure": "a guess, made by putting other elements into a known structure and scaling its cell"}, "ground_state": {"method": "r²SCAN", "program": "our DFT code", "energy_above_hull_meV_per_atom": 80, "magnetic_order": "none"}, "notes_on_the_results": {"notes": ["Within 1.5 eV of the Fermi level the density of states, per eV and atom and averaged over about 0.1 eV, is highest (0.91) at −0.80 eV. It stays above half of that from −0.97 to −0.28 eV. Within 1.5 eV of the Fermi level it is lowest (0.19) at +0.25 eV."]}, "run_times": {"this_property": ["Our DFT code, r²SCAN single point with density of states (8 atoms, 660 k-points, 3,696-point k-mesh for the density of states): 33 s on 16 vCPUs (AMD EPYC)."]}}